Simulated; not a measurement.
{"reaction": "TaF3I2 + HI → TaF2I3 + HF", "what": "Protolysis in the gas: the I of HI takes the place of F on Ta, and that leaves with its H.", "about": "One reaction of two uncharged molecules in the gas. The first is a precursor for atomic layer or chemical vapour deposition, a fragment of one or the product of its earlier exchanges, and the other a co-reactant, etchant, by-product or radical that it may meet. Such reactions run where doses overlap, and are only analogues of those on a surface. The reaction was listed by rule, so the same pair may react faster in another way, and its molecules may never have been made. Each is taken as a monomer, though some, such as BH3 and many of Al's, dimerise. Formulas show which atoms are joined, and no multiple bonds.", "method": {"program": "PySCF 2.15.1, in Gaussian basis sets with density fitting. Elements beyond Kr have scalar-relativistic core potentials, and lighter ones no relativity.", "search": "The learned potential OrbMol-v2 searched each molecule's shapes, conformers and spins. It sought the path from random guesses with the bonds half made, and by drawing the free molecules together, and followed each saddle down on both sides. Isomers of one complex are taken to interconvert freely.", "structures": "The lowest few forms of each molecule and the lowest path's saddles were relaxed in ωB97X-D3(BJ), in def2-TZVP with def2-SVP on C and H. So were that path's intermediates, and the reactants' complex and the deepest one where the potential binds them by over 34 kJ/mol, in one whole spin. That functional also gave the harmonic vibrations (by finite differences), the dipoles, the Mayer bond orders and the Hirshfeld charges, whose free atoms are spherical, spin-restricted Hartree–Fock ones.", "energies": "Single points on those structures in def2-TZVPD, with no counterpoise correction. ωB97M-V is the main method, and each molecule has the spin that is lowest in it. Open shells are unrestricted, and so is a singlet saddle, pair's complex or molecule with a partly filled d shell, where ωB97X-D3(BJ) finds that lower. Those states were tested for stability only in that functional, from which the others start. The d⁰ molecules of Cr, Ru and Os were tested too, unless a doubt says otherwise, but are taken as open shells only where all four functionals prefer that by 8 kJ/mol or more, since exact exchange favours it. Other singlet molecules are restricted and untested. r²SCAN has no exact exchange, and usually puts barriers too low. Spin–orbit coupling is left out, but for the levels of free O, OH and halogen atoms, which are from separate first-order PBE0 runs in our DFT code.", "CCSD(T)": "On restricted Hartree–Fock orbitals with a frozen core, in def2-TZVPP, plus MP2's change on going to def2-QZVPP. It isn't extrapolated to a complete basis. Transition metals' outer s and p shells, and the d shells of Ga to Br and In to I, are correlated in these valence bases with no counterpoise correction, which overbinds their saddles and complexes (by up to 26 kJ/mol, or 39%, in a few tests in MP2).", "thermal_terms": "Ideal gases at 1 bar, of rigid rotors with unscaled harmonic vibrations, each in one conformer. The entropy of modes under about 100 cm⁻¹ is damped by Grimme's formula. All the methods share these terms.", "rates": "Transition-state theory from the free reactants over each saddle, with Eckart's tunnelling. That is in series with their meeting, as hard spheres 5 Å across, and with the products' parting, by detailed balance with such a meeting (or for a single product, with its falling apart at kT/h). They're forward rates, in the limit of high pressure, with any complex in a steady state. An error of 10 kJ/mol changes one eightfold at 300 °C. The shared entropies' error can be tenfold too, and isn't in the spread."}, "known_errors": ["Against measurements on small molecules, ωB97M-V missed three of our five marks. Its reaction enthalpies are off by 7 kJ/mol on average (8%) in 27 cases with no transition metal, which passed, and by 20 (24%) in 14 with one, which missed. Its 16 rates of abstraction are off threefold on average, which passed. Its 12 other rates are off twentyfold, and their changes between like cases by 106%, which missed. The worst are its only two of transition metals: Ti(NMe2)4 with NH3 is ten million times too slow, for no known reason, and Fe(CO)4 with H2, which changes spin, 20,000 times too fast. Its 20 activation energies are off by 7 kJ/mol (42%), which missed. In that order CCSD(T), which lacks that Ti case, is off by 6%, 16%, elevenfold, eightfold and 21%. Four more cases have no calculated rate. Nearly all the rates are of silanes and germanes, and none is of Mo, W, Ru, Rh or Ir, nor of an exchange between centres, a silylation, an addition to an oxo or a transfer of O.", "In 47 random cases with a rate, most of them small, a separate search from other random starts gave one over ten times higher in 1 (2%), by 300,000 times, and over ten times lower in 2.", "DFT refines only the potential's lowest saddle for a stage, unless that fails. "], "molecules": {"TaF3I2": {"spin": "singlet", "reacting_bonds": ["Ta–F 1.88 Å, order 1.06"], "charges_e": ["Ta +0.70"], "dipole_D": 1.14, "symmetry_number": 2}, "HI": {"spin": "singlet", "reacting_bonds": ["H–I 1.61 Å, order 0.99"], "dipole_D": 0.51, "symmetry_number": 1}, "TaF2I3": {"spin": "singlet", "reacting_bonds": ["Ta–I 2.61 Å, order 1.21"], "charges_e": ["Ta +0.54"], "dipole_D": 0.02, "symmetry_number": 6}, "HF": {"spin": "singlet", "reacting_bonds": ["H–F 0.93 Å, order 0.97"], "dipole_D": 1.9, "symmetry_number": 1}}, "reaction_enthalpy_at_298_K_kJ_mol": {"ωB97M-V": 46.4, "PW6B95-D3(BJ)": 32.5, "PBE0-D3(BJ)": 30.7, "r²SCAN-D4": 44.7, "CCSD(T)": 31.4, "range": "15.7 kJ/mol, 42% of their mean size", "signs": "agree"}, "of_which_zero_point_kJ_mol": 6.0, "reaction_entropy_at_298_K_J_mol_K": -16.7, "ωB97M-V_reaction_free_energy_at_1_bar_kJ_mol": {"100 °C": 52.8, "200 °C": 54.8, "300 °C": 56.7, "400 °C": 58.7}, "paths": [{"whole_spin": "singlet", "tries": 192, "path": "The lowest found. A lower one may exist.", "stages": [{"saddle_between": "the reactants' complex and the products' complex, by descents in DFT", "imaginary_mode_cm-1": "816i", "enthalpy_over_the_free_reactants_at_298_K_kJ_mol": {"ωB97M-V": 43.4, "PW6B95-D3(BJ)": 34.8, "PBE0-D3(BJ)": 29.4, "r²SCAN-D4": 28.8, "CCSD(T)": 32.1, "range": "14.6 kJ/mol, 43% of their mean size", "signs": "agree"}, "of_which_zero_point_kJ_mol": -0.4, "entropy_at_298_K_J_mol_K": -155.8, "parting": ["Ta–F 2.06 Å, order 0.59", "H–I 1.79 Å, order 0.63"], "forming": ["Ta–I 2.94 Å, order 0.50", "H–F 1.27 Å, order 0.30"], "charge_on_the_first_reactants_atoms_e": -0.09, "structure_Å": "Ta 0.00 0.00 0.00; F -0.65 -1.59 -0.75; F -1.43 0.87 -1.21; F 0.16 1.73 0.69; I 2.03 0.20 -1.60; I 1.03 -1.16 2.10; I -2.62 0.06 1.33; H -2.33 0.70 -0.33"}]}], "rates": {"°C": [100, 200, 300, 400], "log10_rate_constant_cm3_per_molecule_and_s": {"ωB97M-V": [-20.6, -19.2, -18.3, -17.6], "PW6B95-D3(BJ)": [-19.3, -18.2, -17.4, -16.9], "PBE0-D3(BJ)": [-18.6, -17.6, -16.9, -16.5], "r²SCAN-D4": [-18.6, -17.6, -17.0, -16.5], "CCSD(T)": [-18.9, -17.9, -17.2, -16.7], "range": [2.0, 1.6, 1.4, 1.1]}, "ωB97M-V_log10_chance_per_collision": [-10.9, -9.6, -8.7, -8.0], "ωB97M-V_limited_at_300_°C_by": "a saddle", "ωB97M-V_tunnelling_factor_at_the_highest_saddle": [1.2, 1.1, 1.1, 1.0]}, "run_times": ["search over shapes, conformers and spins, with the learned potential OrbMol-v2, 4 runs (2 to 6 atoms): 7 to 18 s each on 4 vCPUs (AMD EPYC, Intel Xeon).", "ωB97X-D3(BJ) relaxations and vibrations, and single points in four functionals, in PySCF, 2 runs (6 atoms): 891 to 1,135 s each on 8 vCPUs (AMD EPYC).", "ωB97X-D3(BJ) relaxations and vibrations, and single points in four functionals, in PySCF, 2 runs (2 atoms): 10 to 11 s each on 4 vCPUs (AMD EPYC).", "search for a reaction's path, with the learned potential OrbMol-v2, 2 runs (8 atoms): 178 to 347 s each on 16 vCPUs (AMD EPYC).", "ωB97X-D3(BJ) saddle search and vibrations, and single points in four functionals, in PySCF (8 atoms): 1,848 s on 8 vCPUs (AMD EPYC).", "CCSD(T) in a triple-zeta basis, and MP2 in that and a quadruple-zeta one, in PySCF (8 atoms): 3,296 s on 32 vCPUs (AMD EPYC).", "CCSD(T) in a triple-zeta basis, and MP2 in that and a quadruple-zeta one, in PySCF, 2 runs (6 atoms): 578 to 2,288 s each on 16 vCPUs (AMD EPYC).", "CCSD(T) in a triple-zeta basis, and MP2 in that and a quadruple-zeta one, in PySCF, 2 runs (2 atoms): 4 to 5 s each on 4 vCPUs (AMD EPYC)."]}